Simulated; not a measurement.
{"series": "Local modes of S on a site of As paired with another defect, in zinc-blende GaAs", "what_changes": "the partner, with the pair's charge", "about": "These values are gathered from the members' own records, and the series may have further members that aren't given here. A pair of members is compared in the methods that have both. The methods disagree on it if two put it in opposite orders, each by more than any stated margin, and it's otherwise too close to tell if one is within that margin. Signs are counted likewise. A percentage is null where the mean size is within the margin. Agreement between methods doesn't show that they're right.", "quantities": [{"quantity": "the harmonic wavenumber of the highest local vibrational mode of the defect's light atoms and their neighbours, in cm⁻¹", "methods_and_checks": ["Plane-wave PAW DFT in VASP, by finite displacements, in cells of 64 to 224 sites. Each method relaxes the defect itself, on one fixed lattice. A mode counts as local only outside the host's phonon bands, so a defect with none may still vibrate faster than one whose mode lies in a gap between them. Another method's value is for the mode that is highest in r²SCAN, though it may not be that method's own highest. It's r²SCAN's value times their ratio, which may be from a smaller cell or fewer k-points. A small v is a vacancy. For modes of heavier atoms, r²SCAN passed a check against 45 measured lines in semiconductors, with none in an oxide. It found no mode for one. Its harmonic values of the rest were 2.0% off on average and 9% at worst, and its changes between defects in one host were 8% off, with the right sign in 269 of the 270 that were over 3%. HSE06 was about 2% off, and PBEsol and RPBE 3 to 4% too low."], "members": [{"member": "S_As–v_Ga(-2)", "note": "In r²SCAN it lies 5% above the host's phonon bands, but so near them that the longest longitudinal optical waves, which the cell lacks, may reach it. The light atom with the largest share is S (72%), which is nearest to Ga at 2.38 Å and Ga at 2.38 Å.", "r²SCAN": 298.0, "HSE06": 301.0, "PBEsol": 287.0, "RPBE": 293.0}, {"member": "S_As–v_Ga(0)", "note": "In r²SCAN it lies 4% above the host's phonon bands, but so near them that the longest longitudinal optical waves, which the cell lacks, may reach it. The light atom with the largest share is S (75%), which is nearest to Ga at 2.38 Å and Ga at 2.38 Å. Its spin is undecided. A small gap between its levels may soften it.", "r²SCAN": 298.0, "HSE06": 302.0, "PBEsol": 287.0, "RPBE": 291.0}, {"member": "S_As–Si_Ga(0)", "note": "In r²SCAN it lies 16% above the host's phonon bands. The light atom with the largest share is S (59%), which is nearest to Ga at 2.34 Å and Ga at 2.34 Å.", "r²SCAN": 330.0, "HSE06": 336.0}, {"member": "Cu_Ga–S_As(-1)", "note": "In r²SCAN no such mode was found."}, {"member": "S_As–Zn_Ga(0)", "note": "In r²SCAN no such mode was found."}, {"member": "Ga_As–S_As(+1)", "note": "In r²SCAN no such mode was found. Its spin is undecided."}, {"member": "Ga_As–S_As(-1)", "note": "In r²SCAN no such mode was found. The defect has another mode, which lies higher and above the bands, but has no value here."}, {"member": "Ga_As–S_As(0)", "note": "In r²SCAN no such mode was found. A small gap between its levels may soften it."}, {"member": "As_Ga–S_As(+1)", "note": "In r²SCAN it lies 12% above the host's phonon bands. The light atom with the largest share is S (77%), which is nearest to Ga at 2.35 Å and Ga at 2.35 Å.", "r²SCAN": 319.0, "HSE06": 323.0, "PBEsol": 307.0, "RPBE": 315.0}, {"member": "S_As–Sn_Ga(0)", "note": "In r²SCAN it lies 12% above the host's phonon bands. The light atom with the largest share is S (71%), which is nearest to Ga at 2.36 Å and Ga at 2.36 Å. Its form may be metastable in r²SCAN.", "r²SCAN": 319.0, "HSE06": 317.0, "PBEsol": 303.0, "RPBE": 309.0}], "agreement": {"margin": 10.0, "all methods": {"on_each_member's_sign": {"agree": 5, "disagree": 0}, "on_each_pair's_order": {"agree": 8, "disagree": 0, "too_close_to_tell": 2}}, "HSE06 against r²SCAN": {"on_each_member's_sign": {"agree": 5, "disagree": 0}, "on_each_pair's_order": {"agree": 8, "disagree": 0, "too_close_to_tell": 2}, "mean_difference": 3.0, "mean_absolute_difference_as_percent_of_the_mean_size": 1.2, "mean_absolute_difference_in_changes_between_members_as_percent_of_their_mean_size": 20.0}, "PBEsol against r²SCAN": {"on_each_member's_sign": {"agree": 4, "disagree": 0}, "on_each_pair's_order": {"agree": 4, "disagree": 0, "too_close_to_tell": 2}, "mean_difference": -12.5, "mean_absolute_difference_as_percent_of_the_mean_size": 4.1, "mean_absolute_difference_in_changes_between_members_as_percent_of_their_mean_size": 19.0}, "RPBE against r²SCAN": {"on_each_member's_sign": {"agree": 4, "disagree": 0}, "on_each_pair's_order": {"agree": 4, "disagree": 0, "too_close_to_tell": 2}, "mean_difference": -6.5, "mean_absolute_difference_as_percent_of_the_mean_size": 2.1, "mean_absolute_difference_in_changes_between_members_as_percent_of_their_mean_size": 23.8}}}]}